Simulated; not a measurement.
{"formula": "La5Ga2As", "space_group": "I4/mcm", "property": "magnetic ground state among collinear orders", "method": {"name": "r²SCAN", "program": "dft", "known_error": "On metals with no moment on V to Ni or in an f shell in our tests, it told rightly whether a magnet has a net moment or is an antiferromagnet in 4 of 7, gave moments to 7 of 18 that have no magnetic order, and made weak magnets' moments several times too large. Its competing phases and elements may have used any of our builds. Put on one zero, their energies agreed within 0.13 meV per atom in nine of ten, but about one magnetic run in fifty ended in another state."}, "notes": ["The moments are spins alone, and a site's is that within a sphere whose radius is about 0.4 of its atom's shortest bond.", "A label such as La1 counts that element's sites, in the structure's order.", "The polarisation is averaged over about 0.1 eV."], "caution": "Some of these results are doubtful; see the notes after them.", "structure": {"cell": {"a": 8.454, "c": 12.96}, "sites": [["La", "4c", 0, 0, 0], ["La", "16l", 0.1681, 0.6681, 0.1506], ["Ga", "8h", 0.3737, 0.8737, 0], ["As", "4a", 0, 0, 0.25]], "relaxed_in": "r²SCAN", "starting_structure": "a guess, made by putting other elements into a known structure and scaling its cell"}, "values": {"magnetic_order": "ferromagnetic", "kind_of_order_is_decided_in_this_method": true, "net_moment_μB_per_formula_unit": 0.47, "magnetisation_T": 0.024, "site_moments_μB": {"La1": -0.07, "La2": 0.06}, "spin_polarisation_at_fermi_level_percent": 13, "list_of_orders": [{"order": "parallel spins", "energy_meV_per_magnetic_atom": -4.7}, {"order": "no moments", "energy_meV_per_magnetic_atom": 0}]}, "ground_state": {"method": "r²SCAN", "program": "dft", "energy_above_hull_meV_per_atom": 58}, "notes_on_the_results": {"notes": ["By their coarse meshes of k-points, the list's energies can be several meV off.", "DFT often gives a metal weak moments that the real one lacks, so this one's may not be real.", "This is the lowest state found from seven collinear starts. The list's distances and energies, per La, are from rougher runs with fewer k-points, on the structure relaxed from parallel spins. With the two compared states relaxed and with the full k-points, the best other state lies 4.4 meV per La higher."]}}